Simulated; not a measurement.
{"series": "Local modes of Si_Hf–W_Hf in Hf₀.₅Zr₀.₅O₂ in hafnia's polar orthorhombic form, with Hf and Zr in alternate (001) planes, by charge", "what_changes": "the charge", "about": "These values are gathered from the members' own records, and the series may have further members that aren't given here. A pair of members is compared in the methods that have both. The methods disagree on it if two put it in opposite orders, each by more than any stated margin, and it's otherwise too close to tell if one is within that margin. Signs are counted likewise. A percentage is null where the mean size is within the margin. Agreement between methods doesn't show that they're right.", "quantities": [{"quantity": "the harmonic wavenumber of the highest local vibrational mode of the defect's light atoms and their neighbours, in cm⁻¹", "methods_and_checks": ["Plane-wave PAW DFT in VASP, by finite displacements, in cells of 64 to 224 sites. Each method relaxes the defect itself, on one fixed lattice. A mode counts as local only outside the host's phonon bands, so a defect with none may still vibrate faster than one whose mode lies in a gap between them. Another method's value is for the mode that is highest in r²SCAN, though it may not be that method's own highest. It's r²SCAN's value times their ratio, which may be from a smaller cell or fewer k-points. A small v is a vacancy. For modes of heavier atoms, r²SCAN passed a check against 45 measured lines in semiconductors, with none in an oxide. It found no mode for one. Its harmonic values of the rest were 2.0% off on average and 9% at worst, and its changes between defects in one host were 8% off, with the right sign in 269 of the 270 that were over 3%. HSE06 was about 2% off, and PBEsol and RPBE 3 to 4% too low."], "members": [{"member": "0", "note": "In r²SCAN it lies 12% above the host's phonon bands. The light atom with the largest share is Si (33%), which is nearest to O at 1.64 Å and O at 1.67 Å.", "r²SCAN": 881.0, "HSE06": 904.0, "PBEsol": 840.0}, {"member": "+1", "note": "In r²SCAN it lies 13% above the host's phonon bands. The light atom with the largest share is Si (28%), which is nearest to O at 1.64 Å and O at 1.67 Å.", "r²SCAN": 887.0, "HSE06": 898.0, "PBEsol": 850.0, "RPBE": 827.0}, {"member": "+2", "note": "In r²SCAN it lies 13% above the host's phonon bands. The light atom with the largest share is Si (24%), which is nearest to O at 1.65 Å and O at 1.67 Å.", "r²SCAN": 887.0, "HSE06": 893.0, "PBEsol": 855.0, "RPBE": 855.0}], "agreement": {"margin": 10.0, "all methods": {"on_each_member's_sign": {"agree": 3, "disagree": 0}, "on_each_pair's_order": {"agree": 0, "disagree": 1, "too_close_to_tell": 2}}, "HSE06 against r²SCAN": {"on_each_member's_sign": {"agree": 3, "disagree": 0}, "on_each_pair's_order": {"agree": 0, "disagree": 0, "too_close_to_tell": 3}, "mean_difference": 13.3, "mean_absolute_difference_as_percent_of_the_mean_size": 1.5, "mean_absolute_difference_in_changes_between_members_as_percent_of_their_mean_size": null}, "PBEsol against r²SCAN": {"on_each_member's_sign": {"agree": 3, "disagree": 0}, "on_each_pair's_order": {"agree": 0, "disagree": 0, "too_close_to_tell": 3}, "mean_difference": -36.7, "mean_absolute_difference_as_percent_of_the_mean_size": 4.1, "mean_absolute_difference_in_changes_between_members_as_percent_of_their_mean_size": null}, "RPBE against r²SCAN": {"on_each_member's_sign": {"agree": 2, "disagree": 0}, "on_each_pair's_order": {"agree": 0, "disagree": 0, "too_close_to_tell": 1}, "mean_difference": -46.0, "mean_absolute_difference_as_percent_of_the_mean_size": 5.2, "mean_absolute_difference_in_changes_between_members_as_percent_of_their_mean_size": null}}}]}